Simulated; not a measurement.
{"subject": "a clean grain boundary", "material": "CoSi2 (fluorite)", "boundary": "Σ59 (553)[1-10] symmetric tilt boundary", "method": "Plane-wave PAW DFT in our DFT code, at 0 K, without vibrations or spin–orbit coupling. The cell is a periodic bicrystal of 108 atoms, with two equivalent boundaries about 13 Å apart. r²SCAN relaxed its atoms (to 0.01 eV/Å, from a shaken start in place of the program's test for saddles) and its third vector, with the other two held at r²SCAN's bulk lattice. The boundary's energy is the bicrystal's excess over the perfect crystal, on the same k-points in the plane. The work of separation is the energy to part one boundary into two faces in the same repeat, so it has no plastic work and no larger reconstruction. The faces are as the cut leaves them, and may keep part of the boundary. They may also be rough, or rebuild within that repeat as they relax. r²SCAN relaxed the faces on a coarser mesh, and their energy is on the bicrystal's. The values in PBEsol and RPBE are single points on r²SCAN's structures, scaled evenly to each method's own bulk volume. The bicrystal's mesh has 72 k-points, a Gaussian smearing of 0.15 eV is extrapolated to none, and the smooth cutoff's middle is 510 eV in r²SCAN, 450 eV in PBEsol and 450 eV in RPBE. The search for lower electronic states was on for these energies.", "search": "Potentials only proposed the structures. 873 trials, many with annealing, varied the grains' slide and the boundary's number of atoms, in repeats of up to 2 coincidence cells, at the crystal's own composition. Most ran on the learned potential NEP89, and the learned potential PET-MAD ranked the best. The first two searches, which were independent, ended on the same energy. r²SCAN relaxed 5 candidates, and this is the lowest that ended soundly, or the simplest within 0.003 J/m² plus 0.7% of it. The cut is the weakest that the potential found in 818 trials, in the boundary's own repeat and a larger one. It tried flat and wavy cuts, and others from annealing which side each atom goes to, on a fitted count of broken bonds.", "lab_check": "Our energies of conducting compounds' boundaries have no lab check, as we found no usable measurement.", "our_tests": "These are of samples from all our crystals. Of 62 boundaries searched again, about three times as long and from other seeds, 4 fell by 3 to 5% in energy and no other by over 1%. In 30, grains 1.7 times as thick changed the energy by 1.3% on average (at most 6.5%), and the excess volume by 0.03 Å (10% of its mean). Relaxing 13 again, with no symmetry and the program's own tolerances and test for saddles, left 12 within 0.5%, while one grain of the other transformed. On six, VASP's r²SCAN was within 3% of our DFT code's in the work of separation, and in the energy within 4%, or 0.003 J/m² for a twin of 0.02.", "doubts": ["Its work of separation is an upper bound, as a larger repeat or a further search may find a weaker cut.", "Some of these results are doubtful; see the notes after them."], "geometry": {"relation": "The upper grain is the lower one turned by 180° about the boundary's normal.", "disorientation_deg": 46.0, "lower_grain's_directions": {"x": "[1-10]", "y": "[3 3 -10]"}, "r²SCAN_lattice_constants_A": [5.316, 5.316, 5.316], "in_series": ["symmetric tilt about [1-10], at 134.0° (the tilt angle, which is 0° on (001))"]}, "boundary_energy_J_m2": {"r²SCAN": 1.242, "PBEsol": 1.154, "RPBE": 1.022}, "work_of_separation_J_m2": {"r²SCAN": 2.56, "PBEsol": 2.7, "RPBE": 1.96}, "agreement": "The methods agree on the sign of the boundary's energy, and span 18% of r²SCAN's value. The methods agree on the sign of the work of separation, and span 29% of r²SCAN's value.", "r²SCAN_plain_faces": {"about": "r²SCAN relaxed the perfect crystal's slab, 14 Å thick or more and in its smallest repeat, at the flat cut on this plane that the potential found weakest. Where the grains' planes differ, it's the mean of their two slabs. The work to those faces is the work of that cleaving less the boundary's energy.", "work_of_cleaving_the_perfect_crystal_J_m2": 4.06, "work_of_separation_to_those_faces_J_m2": 2.82}, "r²SCAN_form": {"about": "A bond joins unlike atoms within 2.88 Å, so any between like atoms go uncounted. An atom is disturbed if its nearest shells, of twelve or more atoms, lie, as a root mean square, over a tenth of the shortest bond from their places in either grain. A hole's radius is the distance from its middle to the nearest nucleus. Counts are for one boundary.", "excess_volume_A3_per_A2": 0.11, "repeat_in_coincidence_cells": 1, "repeat's_area_A2": 54.3, "the_boundary's_plane_is": "no mirror or glide plane", "disturbed_atoms_per_nm2": 60.8, "net_bonds_missing_per_nm2": 7.4, "bonds_cut_in_separation_per_nm2": 20.3, "shortest_distances_A": {"bicrystal": {"Co–Co": 2.53, "Co–Si": 2.08, "Si–Si": 2.35}, "bulk": {"Co–Co": 3.76, "Co–Si": 2.3, "Si–Si": 2.66}}, "roomiest_hole's_radius_A": {"bicrystal": 2.47, "bulk": 2.3}}, "r²SCAN_sites": {"about": "The 12 most disturbed of the boundary's unlike sites, and then the bulk's.", "columns": ["element", "height_over_the_boundary_A", "in_each_repeat", "bonds", "shortest_bond_A", "mean_bond_A", "voronoi_volume_A3", "bader_charge_e"], "rows": [["Si", 0.15, 1, 3, 2.32, 2.36, 14.3, 0.28], ["Co", -1.3, 1, 8, 2.11, 2.37, 10.7, -0.72], ["Co", 1.33, 1, 8, 2.32, 2.41, 11.3, -0.51], ["Si", 0.29, 1, 3, 2.21, 2.28, 14.4, 0.37], ["Si", -0.16, 1, 2, 2.08, 2.09, 16.0, 0.62], ["Si", -0.09, 1, 4, 2.35, 2.36, 13.5, 0.45], ["Co", -1.05, 1, 7, 2.18, 2.27, 10.9, -1.19], ["Si", -1.26, 1, 4, 2.31, 2.41, 15.6, 0.44], ["Si", -0.67, 1, 3, 2.26, 2.27, 14.3, 0.48], ["Si", -2.24, 1, 5, 2.18, 2.27, 11.9, 0.65], ["Si", -2.66, 1, 4, 2.22, 2.33, 14.4, 0.39], ["Si", 0.75, 1, 4, 2.18, 2.25, 13.2, 0.66], ["Co", "bulk", null, 8, 2.3, 2.3, 10.6, -1.16], ["Si", "bulk", null, 4, 2.3, 2.3, 13.5, 0.58]]}, "r²SCAN_other_forms": [{"repeat_in_coincidence_cells": 2, "boundary_energy_J_m2": 1.265, "excess_volume_A3_per_A2": 0.09}, {"repeat_in_coincidence_cells": 2, "boundary_energy_J_m2": 1.27, "excess_volume_A3_per_A2": 0.14}], "r²SCAN_structure": {"about": "The relaxed bicrystal, in Cartesian Å. One boundary lies at z = 12.56, and the other at about 0.", "cell": [[3.759, 0.0, 0.0], [1.879, 14.435, 0.0], [0.0, 0.0, 25.126]], "atoms": ["Si 4.70 7.50 0.15", "Si 0.94 3.39 0.29", "Si 4.70 12.21 0.75", "Co 2.82 10.99 1.11", "Co 0.94 5.50 1.33", "Si 0.94 1.06 1.52", "Si 4.70 9.77 1.61", "Co 4.70 14.27 1.73", "Si 2.82 4.18 2.17", "Si 2.82 12.99 2.35", "Co 0.94 3.06 2.48", "Si 4.70 7.36 2.78", "Si 2.82 1.75 3.09", "Co 2.82 6.12 3.19", "Si 2.82 10.59 3.40", "Co 4.70 9.34 3.82", "Si 0.94 4.92 3.89", "Si 4.70 13.77 4.06", "Si 2.82 8.12 4.39", "Co 2.82 12.55 4.55", "Si 0.94 2.51 4.81", "Si 4.70 11.31 5.08", "Co 2.82 1.29 5.31", "Si 2.82 5.66 5.48", "Si 0.94 0.04 5.85", "Co 0.94 4.42 6.09", "Si 4.70 8.87 6.10", "Co 2.82 7.63 6.61", "Si 2.82 3.20 6.62", "Si 2.82 12.07 6.80", "Si 0.94 6.41 7.19", "Co 4.70 10.83 7.31", "Si 2.82 0.80 7.58", "Si 2.82 9.61 7.81", "Co 2.82 13.98 8.09", "Si 0.94 3.95 8.32", "Si 4.70 12.77 8.57", "Si 2.82 7.17 8.79", "Co 2.82 2.74 8.95", "Si 0.94 1.49 9.32", "Co 0.94 5.97 9.48", "Si 4.70 10.36 9.50", "Si 2.82 4.74 9.91", "Co 2.82 9.11 10.11", "Si 2.82 13.47 10.30", "Si 4.70 7.99 10.32", "Co 4.70 12.19 10.89", "Si 2.82 11.05 11.22", "Co 2.82 6.86 11.26", "Si 2.82 2.33 11.31", "Co 0.94 1.00 11.51", "Si 4.70 14.23 11.89", "Si 2.82 5.09 12.40", "Si 2.82 8.88 12.47", "Si 0.94 6.94 12.71", "Si 4.70 11.04 12.85", "Si 0.94 2.23 13.31", "Co 2.82 3.44 13.67", "Co 4.70 8.93 13.89", "Si 4.70 13.38 14.08", "Si 0.94 4.67 14.18", "Co 0.94 0.17 14.30", "Si 2.82 10.25 14.74", "Si 2.82 1.44 14.91", "Co 4.70 11.38 15.04", "Si 0.94 7.07 15.34", "Si 2.82 12.68 15.65", "Co 2.82 8.32 15.75", "Si 2.82 3.85 15.96", "Co 0.94 5.10 16.38", "Si 4.70 9.52 16.45", "Si 0.94 0.66 16.62", "Si 2.82 6.32 16.95", "Co 2.82 1.88 17.11", "Si 4.70 11.93 17.38", "Si 0.94 3.12 17.64", "Co 2.82 13.15 17.87", "Si 2.82 8.78 18.04", "Si 4.70 14.39 18.41", "Co 4.70 10.01 18.65", "Si 0.94 5.56 18.66", "Co 2.82 6.80 19.17", "Si 2.82 11.23 19.19", "Si 2.82 2.37 19.36", "Si 4.70 8.03 19.75", "Co 0.94 3.60 19.88", "Si 2.82 13.64 20.14", "Si 2.82 4.83 20.38", "Co 2.82 0.45 20.65", "Si 4.70 10.49 20.89", "Si 0.94 1.66 21.13", "Si 2.82 7.26 21.35", "Co 2.82 11.70 21.51", "Si 4.70 12.95 21.89", "Co 4.70 8.46 22.04", "Si 0.94 4.08 22.06", "Si 2.82 9.70 22.47", "Co 2.82 5.32 22.68", "Si 2.82 0.97 22.87", "Si 0.94 6.45 22.89", "Co 0.94 2.24 23.45", "Si 2.82 3.38 23.78", "Co 2.82 7.58 23.82", "Si 2.82 12.11 23.87", "Co 4.70 13.44 24.07", "Si 0.94 0.21 24.45", "Si 2.82 9.34 24.97", "Si 2.82 5.56 25.03"]}, "notes_on_the_results": {"doubts": ["So one of another composition may be lower.", "Few or none of the search's random starts led straight to this form, so a lower one may well exist.", "The grains are distorted even in their middles (an atom's neighbours lie up to 0.13 Å from their places), so the two boundaries interact. ", "Its other forms may differ from it only in their grains' thickness.", "In r²SCAN the cleaved cell is spin-polarised."]}, "run_times": ["search for the boundary's low forms, on the learned potential NEP89 (in LAMMPS) and the learned potential PET-MAD, 2 runs: 1,120 to 1,247 s each on 16 vCPUs (AMD EPYC).", "r²SCAN relaxation of the bulk, in our DFT code (3 atoms): 19 s on 16 vCPUs (AMD EPYC).", "r²SCAN relaxation of one form of the boundary, with single points of it and of the perfect crystal, in our DFT code, 3 runs (108 atoms): 383 to 530 s each on 16 vCPUs (AMD EPYC).", "r²SCAN relaxation of one form of the boundary, with single points of it and of the perfect crystal, in our DFT code, 2 runs (210 atoms): 597 to 611 s each on 32 vCPUs (AMD EPYC, Intel Xeon).", "r²SCAN single points of the bicrystal and the perfect crystal, in our DFT code, 3 runs (108 to 210 atoms): 803 to 1,398 s each on 32 vCPUs (AMD EPYC, Intel Xeon).", "search for the weakest cut, on the learned potential PET-MAD, 2 runs (108 to 216 atoms): 178 to 296 s each on 16 vCPUs (AMD EPYC).", "r²SCAN relaxation and single point of the cleaved cell, in our DFT code (108 atoms): 894 s on 32 vCPUs (AMD EPYC).", "search for the weakest cut, by annealing on broken bonds and then on the learned potential PET-MAD, 2 runs (108 to 216 atoms): 391 to 573 s each on 16 vCPUs (AMD EPYC).", "r²SCAN relaxation and single point of the cleaved cell, in our DFT code, 2 runs (63 to 108 atoms): 53 to 104 s each on one H100.", "PBEsol relaxation of the bulk, in our DFT code (3 atoms): 15 s on 16 vCPUs (AMD EPYC).", "PBEsol single points of the bicrystal and the perfect crystal, in our DFT code (108 atoms): 611 s on 16 vCPUs (AMD EPYC).", "PBEsol single point of the cleaved cell, in our DFT code (108 atoms): 37 s on one H100.", "RPBE relaxation of the bulk, in our DFT code (3 atoms): 15 s on 16 vCPUs (AMD EPYC).", "RPBE single points of the bicrystal and the perfect crystal, in our DFT code (108 atoms): 561 s on 16 vCPUs (AMD EPYC).", "RPBE single point of the cleaved cell, in our DFT code (108 atoms): 30 s on one H100.", "search for the perfect crystal's weakest flat cut, on the learned potential PET-MAD (63 atoms): 37 s on 8 vCPUs (AMD EPYC)."]}